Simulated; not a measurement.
{"series": "Core-level shifts of the host's atoms around a guest on a site of Si next to C on a site of Si in β-Si₃N₄", "what_changes": "the guest and the charge, and with them at times the shape or the kind of site", "about": "These values are gathered from the members' own records, and the series may have further members that aren't given here. A pair of members is compared in the methods that have both. The methods disagree on it if two put it in opposite orders, each by more than any stated margin, and it's otherwise too close to tell if one is within that margin. Signs are counted likewise. A percentage is null where the mean size is within the margin. Agreement between methods doesn't show that they're right.", "quantities": [{"quantity": "the N 1s shift of any N that is bonded to H, or else of the defect's own N, or else of the one whose bonds it changes most, or if our count of bonds finds none, of the one within 5.5 Å that has the largest initial-state shift, against its own site in the perfect crystal (or, if it's on none, the mean of the sites), in eV", "methods_and_checks": ["Each is a ΔSCF shift in VASP, with a whole core hole, on r²SCAN's structure in a cell of 168 sites, and is positive for a higher binding energy. A small v is a vacancy. This method missed its lab check: r²SCAN's shifts of hosts' atoms were a mean 56% off those measured for the same bonds at surfaces, at interfaces and in films, mostly too large at charged defects and too small at neutral ones, and its shifts of guests were 89% off. That of Si–H in silicon had the wrong sign, and no metal's line was checked."], "members": [{"member": "Al_Si–C_Si(-1)", "note": "The N is on or near a site of its own, 1.4 Å from the nearest part of the defect, and has 1 C at 1.45 Å, 1 Si at 1.73 Å and 1 Al at 1.86 Å.", "r²SCAN": -0.65, "HSE06": -0.66, "PBEsol": -0.62}, {"member": "C_Si–C_Si(-2)", "note": "The N is on or near a site of its own, 1.5 Å from the nearest part of the defect, and has 2 C at 1.45 Å and 1 Si at 1.79 Å.", "r²SCAN": -0.12, "HSE06": -0.12, "PBEsol": -0.11}], "agreement": {"margin": 0.1, "all methods": {"on_each_member's_sign": {"agree": 2, "disagree": 0}, "on_each_pair's_order": {"agree": 1, "disagree": 0}}, "HSE06 against r²SCAN": {"on_each_member's_sign": {"agree": 2, "disagree": 0}, "on_each_pair's_order": {"agree": 1, "disagree": 0}, "mean_difference": -0.005, "mean_absolute_difference_as_percent_of_the_mean_size": 1.3, "mean_absolute_difference_in_changes_between_members_as_percent_of_their_mean_size": 1.9}, "PBEsol against r²SCAN": {"on_each_member's_sign": {"agree": 2, "disagree": 0}, "on_each_pair's_order": {"agree": 1, "disagree": 0}, "mean_difference": 0.02, "mean_absolute_difference_as_percent_of_the_mean_size": 5.2, "mean_absolute_difference_in_changes_between_members_as_percent_of_their_mean_size": 3.8}}}]}